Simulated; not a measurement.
{"what": "One Ar atom of 35 eV hits Si(100)-(2×1), with one H on each dimer atom, along the normal, as an ion from a plasma would", "aimed_at": "point 1 of an evenly scattered sequence", "series": "Other records change one of the energy, the projectile, the angle, the aim and the surface.", "method": "Born–Oppenheimer dynamics on r²SCAN forces from plane-wave PAW DFT in VASP, at a cutoff of 400 eV, with the PAW files Si_GW, H_GW and Ar_GW, the Γ point, Gaussian smearing of 0.08 eV and no dipole correction. Our script moved the atoms by velocity Verlet, with a varying time step. The slab was relaxed in r²SCAN, to forces of 0.04 eV/Å, and starts at rest, with no thermal or zero-point motion. The Ar arrives as a neutral atom with 35 eV far from the surface, and stands for an ion that has been neutralised on its way in. The atoms at the slab's back are on weak springs, with friction and a mass of at least 16 daltons, so that they take up the shock as a deep solid would. Atoms over 6.1 Å to the side of the first contact have a weaker friction, which takes up what would have spread sideways, unless the projectile has touched them or they're off their sites. Spin-polarised states are tried as atoms come loose. They're also tried every 70 steps while a bond is broken. If a trial's state is lower, and the atom or group that gains the moment is loose, that gets the difference back as motion, having been pulled back by too high a state. Otherwise the difference is lost. Whatever comes clear of the slab is taken out of the cell, and its energy is corrected for the rest of its way by calculating it and the slab apart. The run ends 60 fs after the last atom had 1 eV or was on its way out, or at a limit of time or steps. It goes on for up to 510 fs after the hardest collision while a halogen, or a projectile heavier than He, is driven in and most of the energy is potential, since it may then rebound. If a bond has changed, an atom other than H is over 2 Å from its place, or the slab has gained or lost an atom, it's then relaxed with its back held, which is a sudden quench. Any fall to another spin state that VASP made by itself, between trials, counts in the total's error.", "surface": "The slab was cut from the bulk crystal, with 7 atomic layers and an H-capped back. The lowest 2 layers and their H are held. This is the flat monohydride, whereas a wafer that was last cleaned in HF is rougher and richer in H. For this impact it was repeated sideways, to 2 times the area and thickened by 2.7 Å of its crystal. The cell is Si₁₄₄H₄₈, over 236 Å², and 13.1 Å thick. Here only 64 atoms count as its back, and the rest are free.", "known_errors": "This is one trajectory, and no yield or mean. The first collision changes smoothly with the aim and the energy, but what leaves and what damage stays can change wholly with a shift of a few tenths of an Å, as a real surface's vibrations would bring. The surface is undamaged, where one under a plasma is soon disordered. The electrons stay in their ground state, so an ion's neutralisation energy and any heating of the electrons are left out. Along the part of its path that lies no more than 1 Å outside the slab, Lindhard and Scharff's formula puts the projectile's loss to them at 1.6 eV (5% of its energy), which is only a rough guide for so slow an atom. The usual cells' sizes and frictions were tested with the learned potential NEP89 and a ZBL repulsion, on 780 impacts of Ar at 25 to 75 eV on 13 surfaces, against cells of about 800 to 1,500 atoms, which for the amorphous ones were wider but no deeper. The projectile's fate was the same in 97%, and the energy that it kept differed by a mean 0.4% of the impact's. Where either cell lost an atom off its top, both lost as many in about 70%. The counts of broken bonds differed by 28% of their mean. This sort of impact hasn't been checked against measurements.", "depths": "Depths count down from the host's top, which is the highest atom of its own elements in the slab at rest, outside any loose molecule, and are negative above that. Bonds are judged by distance.", "first_atoms_near_the_line_of_flight_in_r²SCAN": [{"atom": "Si", "depth_Å": 1.22, "off_the_line_by_Å": 1.92, "bonded_to": "4 Si", "its_shortest_bond_Å": 2.35}, {"atom": "Si", "depth_Å": 2.45, "off_the_line_by_Å": 0.14, "bonded_to": "4 Si", "its_shortest_bond_Å": 2.38}, {"atom": "Si", "depth_Å": 3.84, "off_the_line_by_Å": 1.84, "bonded_to": "4 Si", "its_shortest_bond_Å": 2.37}, {"atom": "Si", "depth_Å": 6.65, "off_the_line_by_Å": 1.81, "bonded_to": "4 Si", "its_shortest_bond_Å": 2.34}], "outcome_in_r²SCAN": "The Ar hasn't left by the end, when it's 3.0 Å beneath the host's top, with 0.1 eV of kinetic energy. Knocked out through the back: Si. The impact reaches the slab's back, so the slab wasn't relaxed.", "the_trajectory_in_r²SCAN": {"fs": 545, "steps": 294, "the_projectile's_greatest_depth_Å": 3.8, "its_closest_approaches_Å": {"H": 2.74, "Si": 1.49}, "falls_to_a_lower_electronic_state": ["0.26 eV at 83 fs", "0.07 eV at 457 fs"], "what_came_clear": [{"what": "Si", "through": "the back", "clear_after_fs": 153, "from_depths_Å": [8.0], "kinetic_energy_far_away_eV": 8.14, "degrees_from_the_normal": 14, "cost_of_the_rest_of_its_way_when_taken_out_eV": 0.08}], "greatest_kinetic_energy_of_one_of_the_slab's_atoms_eV": {"Si": {"in_the_trajectory": 21.82, "from_a_head-on_collision_of_two_free_atoms": 33.94}, "H": {"in_the_trajectory": 0.1, "from_a_head-on_collision_of_two_free_atoms": 3.36}}, "where_the_energy_is_at_the_end_eV": {"the_motion_of_all_that_left": 8.14, "the_motion_of_all_that_stayed": 2.79, "potential_energy": 13.45, "taken_up_by_friction": 10.14, "lost_in_changes_of_electronic_state": 0.33, "lost_by_the_total's_error": 0.15}, "some_steps": {"columns": ["fs", "the projectile's depth, Å", "its kinetic energy, eV", "its nearest atom, Å", "the slab's kinetic energy, eV", "the potential energy, eV"], "rows": [[1.0, -2.72, 35.02, "H 3.02", 0.0, -0.01], [6.0, -2.07, 34.97, "H 2.80", 0.0, 0.03], [11.0, -1.42, 34.8, "H 2.74", 0.01, 0.21], [16.0, -0.77, 34.15, "Si 2.77", 0.01, 0.85], [21.1, -0.12, 31.87, "Si 2.36", 0.04, 3.09], [26.6, 0.52, 26.04, "Si 1.96", 0.43, 8.54], [33.0, 1.15, 11.72, "Si 1.49", 5.69, 17.68], [34.4, 1.25, 7.46, "Si 1.49", 9.74, 17.89], [141.0, 2.52, 0.12, "Si 3.44", 14.07, 18.2], [266.0, 3.21, 0.01, "Si 2.47", 4.52, 15.77], [391.4, 3.8, 0.01, "Si 2.86", 3.8, 14.41], [516.8, 3.21, 0.09, "Si 2.60", 2.9, 13.59]]}}, "the_hardest_collision": {"about": "The step with the greatest force on the projectile, before anything had left. Its potential energy counts from the slab at rest and the projectile far away, and is a single point in each method on r²SCAN's structures. ", "fs": 34.4, "depth_Å": 1.25, "nearest_atom": "Si", "distance_Å": 1.49, "r²SCAN_force_eV_per_Å": 43.1, "the_projectile's_kinetic_energy_eV": 7.46, "potential_energy_eV": {"r²SCAN": 17.89, "r²SCAN+rVV10": 17.71, "PBEsol": 16.95, "RPBE": 18.44}, "the_methods'_spread": "1.49 eV, which is 4% of the impact's energy"}, "starting_structure": {"about": "36 atoms at and beneath the first contact, relaxed in r²SCAN. All places are in Cartesian Å, with x and y from the aim, and z from the host's top. The line of flight crosses x = y = 0 at z = 3.39.", "cell": [[10.872, 10.872, 0.0], [-10.872, 10.872, 0.0], [0.0, 0.0, 27.1]], "r²SCAN_gap_on_these_k-points_eV": 1.33, "atoms": ["H 2.71 -0.12 1.39", "H -0.01 -2.83 1.39", "H -0.27 2.87 1.40", "H -2.99 0.15 1.40", "Si -0.65 3.24 0.00", "Si -3.37 0.52 0.00", "Si 4.79 -2.19 0.00", "Si 2.07 -4.91 0.00", "Si 3.08 -0.49 -0.01", "Si 0.37 -3.21 -0.01", "Si -2.35 4.94 -0.01", "Si -5.07 2.23 -0.01", "Si -1.58 1.45 -1.21", "Si 1.14 4.17 -1.21", "Si -4.29 -1.27 -1.21", "Si 3.86 -3.98 -1.21", "Si 1.30 -1.42 -1.22", "Si 4.01 1.30 -1.22", "Si -1.42 -4.14 -1.22", "Si -0.14 0.02 -2.45", "Si 2.58 2.73 -2.45", "Si -2.86 -2.70 -2.45", "Si 2.58 -2.71 -2.71", "Si -2.85 2.73 -2.71", "Si 5.30 0.01 -2.71", "Si -0.14 -5.43 -2.71", "Si 1.22 1.37 -3.84", "Si -1.50 -1.35 -3.84", "Si 3.94 -1.35 -4.03", "Si 1.22 -4.07 -4.03", "Si -1.49 4.09 -4.03", "Si -4.21 1.37 -4.03", "Si 2.55 0.04 -5.29", "Si -0.16 -2.68 -5.29", "Si -0.11 2.70 -5.30", "Si -2.82 -0.02 -5.30"]}, "run_times": ["r²SCAN relaxation in VASP (192 atoms): 1,666 s on 32 vCPUs (AMD EPYC).", "single points of a free atom or molecule in VASP, in several spin states (r²SCAN), 2 runs (1 atoms): 32 to 36 s each on 16 vCPUs (AMD EPYC, Intel Xeon).", "a leg of a r²SCAN trajectory in VASP, 7 runs (193 atoms): 3,313 to 7,400 s each on 32 vCPUs (AMD EPYC, Intel Xeon).", "single points in VASP (r²SCAN, r²SCAN+rVV10, PBEsol, RPBE), 2 runs (192 to 193 atoms): 317 to 475 s each on 32 vCPUs (AMD EPYC, Intel Xeon).", "single points of a free atom or molecule in VASP, in several spin states (r²SCAN, r²SCAN+rVV10, PBEsol, RPBE) (1 atoms): 54 s on 16 vCPUs (AMD EPYC).", "r²SCAN single point in VASP, with Bader's charges by critic2 (192 atoms): 299 s on 32 vCPUs (Intel Xeon)."]}